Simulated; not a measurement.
{"material": "amorphous Ge₃₀Si₈Te₄₆.₅Se₁₅.₅", "family": "chalcogenide glasses", "design": {"Ge": 30, "As": 0, "Sb": 0, "Si": 8, "Ga": 0, "chalcogens": {"Te": 75, "Se": 25}}, "nominal_atomic_percent": {"Ge": 30, "Si": 8, "Te": 46.5, "Se": 15.5}, "method": "One small cell of this glass, which a learned potential quenched from the melt. r²SCAN-D3 in the DFT code relaxed the atoms without spin, in a cell whose volume the potential had set, and HSE06 was run on the result. A gap lies between a cell's highest filled and lowest empty levels at Γ. The gap without tail states leaves about four orbitals per hundred atoms out of each band. The formation energy is from the elements' crystals, with no correction. The quench is many orders of magnitude faster than any real melt's, and the glass has no hydrogen or pores, so a deposited film may be denser or lighter. This composition may crystallise or unmix when it is really melted. In tests r²SCAN-D3 lowered the potential's resting cells by 20 to 75 meV/atom, so the potential's structures are approximate.", "check_against_measurements": "None of these values has been checked against measurements.", "atoms_in_the_cell": {"Ge": 24, "Se": 12, "Si": 6, "Te": 37}, "shows_crystalline_order": false, "formation_energy_ev_per_atom": -0.021, "r2scan_gap_ev": 0.452, "r2scan_gap_without_tail_states_ev": 1.032, "hse06_gap_ev": 0.659, "hse06_gap_without_tail_states_ev": 1.377, "relaxation": {"converged": true, "steps": 7, "energy_change_ev": -1.45, "largest_force_left_ev_per_angstrom": 0.049}, "structure_from_the_learned_potential": {"cubic_cell_side_angstrom": 13.782, "positions_angstrom": {"Ge": [[4.249, 10.162, 12.962], [2.648, 1.832, 13.777], [0.669, 5.109, 13.035], [4.012, 6.976, 5.138], [10.088, 5.455, 10.483], [10.95, 11.207, 11.478], [11.631, 9.441, 2.829], [6.789, 12.513, 10.992], [1.515, 3.497, 5.002], [11.925, 7.111, 10.096], [2.403, 11.251, 9.976], [1.705, 9.561, 3.494], [11.819, 2.21, 6.292], [10.167, 3.944, 12.575], [2.091, 7.284, 8.558], [13.492, 0.196, 10.565], [6.861, 9.051, 5.805], [9.005, 11.578, 0.491], [7.33, 2.004, 8.808], [13.566, 12.648, 4.246], [10.558, 1.712, 0.287], [3.406, 13.721, 12.429], [3.814, 0.841, 10.159], [12.546, 5.28, 2.376]], "Se": [[8.588, 10.795, 11.831], [5.595, 3.326, 2.506], [2.722, 3.862, 7.194], [4.559, 8.938, 6.365], [7.867, 6.901, 5.266], [3.651, 10.492, 2.301], [1.35, 11.164, 5.22], [5.594, 0.15, 8.73], [8.878, 0.672, 7.35], [11.197, 8.248, 8.097], [8.279, 1.195, 1.045], [4.907, 6.923, 2.928]], "Si": [[10.251, 0.587, 9.141], [5.43, 9.067, 2.362], [7.804, 3.256, 1.854], [8.964, 8.162, 8.596], [4.537, 4.911, 6.344], [8.018, 6.371, 7.447]], "Te": [[0.067, 9.528, 1.459], [6.262, 8.584, 0.039], [0.221, 5.609, 9.668], [9.773, 9.045, 1.075], [4.418, 3.622, 13.147], [11.831, 5.856, 13.628], [1.32, 5.185, 1.919], [11.701, 7.15, 4.108], [2.2, 8.101, 12.811], [1.833, 13.622, 8.746], [0.382, 0.976, 5.769], [4.907, 10.354, 10.26], [7.978, 10.321, 7.801], [3.653, 3.427, 10.457], [1.456, 7.295, 4.916], [11.619, 12.202, 9.102], [0.239, 2.388, 12.925], [0.756, 9.615, 8.838], [12.362, 9.034, 11.878], [11.181, 11.583, 4.299], [11.449, 12.735, 13.61], [2.72, 1.056, 2.478], [1.493, 11.902, 12.394], [12.136, 2.308, 9.164], [8.065, 4.985, 0.044], [8.726, 1.104, 11.099], [5.818, 5.643, 8.43], [3.687, 7.035, 10.817], [13.032, 4.591, 5.96], [0.467, 13.397, 1.851], [8.325, 7.336, 10.922], [7.174, 10.406, 3.618], [5.971, 3.208, 5.123], [9.273, 3.745, 3.862], [11.611, 2.687, 2.732], [9.653, 4.539, 8.015], [5.591, 12.793, 13.468]]}}, "structure_relaxed_by_dft": {"cubic_cell_side_angstrom": 13.782, "positions_angstrom": {"Ge": [[4.133, 10.246, 13.096], [2.488, 1.821, 13.642], [0.844, 5.062, 13.075], [4.16, 6.962, 5.147], [10.107, 5.428, 10.676], [10.995, 10.972, 11.333], [11.58, 9.436, 2.684], [6.822, 12.527, 10.835], [1.303, 3.42, 4.844], [12.009, 7.004, 10.143], [2.289, 11.093, 10.013], [1.66, 9.484, 3.494], [11.685, 2.305, 6.292], [10.191, 4.237, 13.012], [2.283, 7.076, 8.633], [13.445, 0.032, 10.493], [6.978, 9.048, 5.878], [9.027, 11.593, 0.318], [7.309, 2.004, 8.84], [13.462, 12.703, 3.969], [10.729, 1.891, 0.343], [3.339, 13.728, 12.323], [3.674, 0.844, 10.057], [12.627, 5.561, 2.398]], "Se": [[8.626, 10.712, 11.701], [5.659, 3.282, 2.751], [2.743, 3.869, 7.062], [4.669, 8.911, 6.386], [7.932, 6.893, 5.366], [3.615, 10.48, 2.402], [1.14, 11.183, 5.073], [5.488, 0.147, 8.739], [8.766, 0.537, 7.371], [11.206, 8.16, 8.195], [8.427, 1.351, 1.084], [5.096, 6.958, 2.947]], "Si": [[10.19, 0.468, 9.108], [5.475, 9.132, 2.444], [7.869, 3.321, 2.04], [8.981, 8.077, 8.708], [4.638, 4.895, 6.388], [8.039, 6.297, 7.552]], "Te": [[0.103, 9.489, 1.429], [6.304, 8.848, 0.103], [0.304, 5.545, 9.777], [9.803, 9.077, 0.873], [4.016, 3.811, 13.001], [12.023, 6.1, 13.657], [1.353, 5.125, 2.058], [11.754, 7.288, 4.211], [2.214, 7.888, 13.049], [1.833, 13.367, 8.66], [0.157, 0.831, 5.714], [4.782, 10.298, 10.316], [8.117, 10.285, 7.869], [3.356, 3.428, 10.263], [1.58, 7.328, 5.046], [11.583, 12.074, 9.001], [0.11, 2.321, 12.76], [1.137, 9.506, 8.388], [12.689, 9.035, 11.711], [11.037, 11.738, 3.877], [11.441, 12.682, 13.219], [2.606, 1.038, 2.325], [1.435, 11.906, 12.405], [12.104, 2.154, 9.092], [8.07, 5.233, 0.419], [8.752, 1.021, 11.099], [5.82, 5.574, 8.52], [3.796, 7.261, 10.959], [12.981, 4.645, 6.038], [0.149, 13.694, 1.612], [8.377, 7.334, 11.039], [7.232, 10.454, 3.741], [6.129, 3.127, 5.286], [9.212, 3.616, 4.189], [11.579, 3.124, 2.761], [9.623, 4.416, 8.187], [5.523, 12.768, 13.354]]}}, "run_times": ["a learned potential's quench at 0.5 K/ps in LAMMPS, 4 melts to a run, 4 runs (400 atoms): 4,758 to 5,033 s each on 4 vCPUs (AMD EPYC, Intel Xeon).", "a learned potential's quench of 6 small cells in LAMMPS (79 atoms): 233 s on 4 vCPUs (Intel Xeon).", "r²SCAN-D3 relaxation, 6 runs (79 to 82 atoms): 111 to 689 s each on 16 vCPUs (AMD EPYC, Intel Xeon).", "r²SCAN-D3 single point, 6 runs (79 to 82 atoms): 10 to 24 s each on 16 vCPUs (AMD EPYC, Intel Xeon).", "HSE06 single point, 6 runs (79 to 82 atoms): 31 to 88 s each on 16 vCPUs (AMD EPYC, Intel Xeon)."]}